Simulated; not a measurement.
{"property": "how strain changes a point defect's energies", "host": "monoclinic ZrO2", "formula": "ZrO2", "defect": "Cl on a site of O paired with Ge on a site of Zr", "symbol": "Cl_O–Ge_Zr", "method": "Plane-wave PAW DFT, in a supercell of 144 sites with one k-point away from Γ, Gaussian smearing of 0.01 eV and no symmetry, at 0 K and without vibrations, dispersion or spin–orbit coupling. Each charge starts from its own lowest site, structure and spin, which a search of many sites, rebonded shapes and random moves had found in r²SCAN and HSE06, without strain and with an older build. HSE06 relaxed the atoms to 0.005 eV/Å without strain, and to 0.01 at each strain of the series. DD-r²SCAN and r²SCAN each moved the atoms again, without strain. Each method has its own lattice and elastic constants, and its cutoff's middle is 510 eV in HSE06, 570 eV in DD-r²SCAN and 570 eV in r²SCAN. DD-r²SCAN is a dielectric-dependent global hybrid on r²SCAN, whose 20.6% of exact exchange is the inverse of r²SCAN's optical permittivity. Each relaxed cell was searched for lower electronic states. A strained one starts from the unstrained structure and magnetic order, so another form may come lower under strain. Dipoles come from the stress less the perfect supercell's, averaged over the defect's own symmetry. Charged formation energies have Kumagai and Oba's correction, with r²SCAN's static permittivity and its slope in the strain. Their dipoles take the band edge's own slope, in place of the program's estimated offset.", "known_error": "Against measurements, and as a share of their mean size, HSE06 missed the volumes of 12 dopants in Si, Ge, GaAs and diamond by 20% on average, the pressure shifts of 16 levels in Si, Ge, GaAs and InP by 19%, and the traceless dipoles of 6 defects in Si and diamond by 26%, with every clear sign right. Most of those levels' shifts are largely the band's own. No other host was checked, and so no oxide or nitride.", "definitions": "Strain and stress are positive in tension. The conventional cell's a lies along x and its b in the plane of x and y, and tensors are listed as xx, yy, zz, yz, xz and xy. The elastic dipole is minus the formation energy's slope in the strain, with the atoms' chemical potentials fixed. The relaxation volume is that energy's slope in the pressure, where 1 Å³ is 6.24 meV/GPa. It's the crystal's change of volume at a fixed number of sites. An atom's listed neighbours are only its nearest, and may leave out bonds that are over about a tenth longer. A charged defect's values depend on where its electrons go, and have the Fermi level tied to the valence band's top unless they name the conduction band. Where a strain splits either edge, dipoles and slopes take its mean, while the series takes the highest valence state and the lowest conduction one. Under biaxial strain the crystal is a film on the named plane with a free face, and under uniaxial stress a bar along the named direction with free sides, both by linear elasticity. The values hold only for the printed form and its copies under the host's symmetry. Any form on an unlike site or along an unlike bond wasn't strained, though it can lie close in energy and have slopes of the other sign.", "notes": ["By the search it can also take the charge +5, at which it wasn't strained.", "At a biaxial strain of -2% in HSE06, the charge +1 may have changed its form, as an atom moved 0.32 Å.", "At a biaxial strain of -2% in HSE06, the charge -1 may have changed its form, as an atom moved 1.11 Å and its energy is 44 meV lower than the stresses account for."], "host_crystal": {"space_group": "P2_1/c", "a_b_c_Å": {"HSE06": [5.15, 5.197, 5.323], "DD-r²SCAN": [5.135, 5.199, 5.305], "r²SCAN": [5.153, 5.225, 5.33]}, "β_in_HSE06_degrees": 99.6, "volume_per_atom_Å3": {"HSE06": 11.71, "DD-r²SCAN": 11.65, "r²SCAN": 11.8}, "bulk_modulus_GPa": {"HSE06": 203, "DD-r²SCAN": 185, "r²SCAN": 176}, "elastic_constants_in_HSE06_GPa": {"C11": 344, "C12": 177, "C13": 107, "C15": 45, "C22": 393, "C23": 170, "C25": -6, "C33": 293, "C35": 1, "C44": 87, "C46": -10, "C55": 92, "C66": 130}, "band_gap_eV": {"HSE06": 5.3, "DD-r²SCAN": 6.02, "r²SCAN": 4.15}, "gap_under_pressure_meV_per_GPa": {"HSE06": -3.6, "DD-r²SCAN": 1.9, "r²SCAN": 0.8}, "dipole_to_add_per_unit_charge_for_the_conduction_band_in_HSE06_eV": [0.1, 3.7, -3.5, 0.0, -2.1, 0.0]}, "states": [{"charge": 1, "net_spin_μB": 0, "structure_in_HSE06": {"point_group_within_0.1_Å": "1", "in_words": "One Ge has 5 O at 1.82 to 1.94 Å and 1 Cl at 2.32 Å, and lies 0.63 Å from a site of Zr, which in the perfect crystal has 7 neighbours at a mean 2.15 Å. One Cl has 1 Ge at 2.32 Å, 2 Zr at 2.50 to 2.52 Å and 2 O at 2.69 to 2.74 Å, and lies 0.29 Å from a site of O, which in the perfect crystal has 3 neighbours at a mean 2.08 Å. The host's other largest moves are O by 0.40 Å and O by 0.36 Å.", "nearest_atoms_Å": ["Ge 0.57 0.89 -0.48", "Cl -0.58 -0.86 0.51", "O 1.60 2.10 -1.37", "O -1.08 1.70 -0.48", "O 1.19 1.71 1.11", "O -0.16 0.02 -2.04", "O 1.94 -0.43 -0.88", "Zr -2.65 -2.25 0.36", "Zr 0.09 -1.77 2.76", "O 1.72 -0.82 1.91"]}, "Bader_charges_and_volumes_in_HSE06": "Ge +2.53 e and 6.3 Å³; Cl -0.66 e and 19.7 Å³; the perfect host's O -1.36 e and 12.7 Å³; the perfect host's Zr +2.73 e and 9.8 Å³", "elastic_dipole_eV": {"HSE06": [4.3, 4.9, 14.8, -9.0, 3.0, 3.0], "DD-r²SCAN": [3.3, 4.7, 12.6, -9.4, 3.1, 3.2], "r²SCAN": [3.8, 5.2, 12.0, -8.8, 3.0, 3.0]}, "relaxation_volume_Å3": {"HSE06": 6.9, "DD-r²SCAN": 6.6, "r²SCAN": 6.9}, "relaxation_volume_with_the_Fermi_level_at_the_conduction_band_Å3": {"HSE06": 6.3, "DD-r²SCAN": 6.9, "r²SCAN": 7.0}, "slopes_of_the_formation_energy": {"meV_per_%_of_biaxial_strain": {"(0 0 1)": {"HSE06": 61, "DD-r²SCAN": 58, "r²SCAN": 41}}, "meV_per_%_of_strain_under_uniaxial_stress": {"[1 0 0]": {"HSE06": 11, "DD-r²SCAN": 8, "r²SCAN": 6}}}}, {"charge": -1, "net_spin_μB": 0, "structure_in_HSE06": {"point_group_within_0.1_Å": "1", "in_words": "One Ge has 2 O at 1.92 to 2.03 Å and 2 O at 2.19 to 2.29 Å, and lies 0.51 Å from a site of Zr, which in the perfect crystal has 7 neighbours at a mean 2.15 Å. One Cl has 1 Zr at 2.39 Å, 1 Ge at 2.46 Å, 1 Zr at 2.55 Å and 5 O at 2.73 to 2.85 Å, and lies 0.56 Å from a site of O, which in the perfect crystal has 3 neighbours at a mean 2.08 Å. The host's other largest moves are O by 0.35 Å and O by 0.30 Å.", "nearest_atoms_Å": ["Ge 0.50 1.10 -0.26", "Cl -0.51 -1.07 0.29", "O -1.25 1.87 -0.41", "O 1.68 2.38 -1.30", "O -0.16 0.20 -2.14", "O 1.25 2.32 1.52", "Zr -2.69 -2.06 0.40", "Zr 0.09 -1.54 2.73", "O 2.26 -0.55 -1.16", "O -1.41 -3.59 -0.24", "O 1.70 -0.52 1.85", "O -1.74 -2.58 2.29", "O 1.13 -3.10 1.45"]}, "Bader_charges_and_volumes_in_HSE06": "Ge +1.46 e and 12.1 Å³; Cl -0.69 e and 19.4 Å³", "elastic_dipole_eV": {"HSE06": [17.7, 21.8, 10.2, -4.3, 2.6, 6.0], "DD-r²SCAN": [15.5, 22.5, 8.3, -3.1, 3.1, 6.1], "r²SCAN": [15.4, 20.8, 8.3, -3.2, 2.9, 5.7]}, "relaxation_volume_Å3": {"HSE06": 11.2, "DD-r²SCAN": 9.2, "r²SCAN": 9.8}, "relaxation_volume_with_the_Fermi_level_at_the_conduction_band_Å3": {"HSE06": 11.8, "DD-r²SCAN": 8.9, "r²SCAN": 9.7}, "slopes_of_the_formation_energy": {"meV_per_%_of_biaxial_strain": {"(0 0 1)": {"HSE06": -288, "DD-r²SCAN": -284, "r²SCAN": -267}}, "meV_per_%_of_strain_under_uniaxial_stress": {"[1 0 0]": {"HSE06": -63, "DD-r²SCAN": -36, "r²SCAN": -45}}}}], "levels": [{"transition": "(+1/-1)", "above_the_valence_band_eV": {"HSE06": 3.91, "DD-r²SCAN": 4.39, "r²SCAN": 3.09}, "growth_of_its_distance_from_the_valence_band_meV_per_GPa": {"HSE06": 13, "DD-r²SCAN": 8, "r²SCAN": 9}, "growth_of_its_distance_from_the_conduction_band_meV_per_GPa": {"HSE06": -17, "DD-r²SCAN": -6, "r²SCAN": -8}}], "agreement_of_the_methods": "Each of the defect's volumes and slopes has 3 methods. Of the 10 that aren't close to zero, they agree on every sign, and their range is a median 28% of the largest size. They agree on the order of the charges' volumes.", "series_in_HSE06": {"hydrostatic_pressure": {"volume_change_%": [-1.5, 0.0, 1.5], "pressure_GPa": [2.91, 0.0, -3.05], "band_gap_eV": [5.294, 5.296, 5.311], "charge_+1": {"change_in_formation_energy_meV": [114, 0, -148], "the_same_at_the_conduction_band_meV": [112, 0, -133], "mean_distance_from_Ge_to_its_5_nearest_O_Å": [1.884, 1.885, 1.888], "mean_distance_from_Cl_to_its_1_nearest_Ge_Å": [2.315, 2.32, 2.334]}, "charge_-1": {"change_in_formation_energy_meV": [200, 0, -229], "mean_distance_from_Ge_to_its_2_nearest_O_Å": [1.966, 1.975, 1.989], "mean_distance_from_Cl_to_its_2_nearest_Zr_Å": [2.485, 2.472, 2.463]}, "(+1/-1)_above_the_valence_band_eV": [3.957, 3.914, 3.874]}, "biaxial_strain_on_(0 0 1)": {"strain_%": [-2.0, -1.0, 0.0, 1.0, 2.0], "stress_GPa": [-8.19, -4.09, 0.0, 3.97, 7.74], "volume_change_per_unit_strain": 1.05, "band_gap_eV": [5.553, 5.396, 5.296, 5.226, 5.17], "rise_of_the_valence_top_beyond_its_mean_slope_meV": [-42, -12, 0, -10, -36], "charge_+1": {"change_in_formation_energy_meV": [-287, -105, 0, 29, 7], "the_same_at_the_conduction_band_meV": [-30, -5, 0, -41, -120], "mean_distance_from_Ge_to_its_5_nearest_O_Å": [1.873, 1.879, 1.885, 1.89, 1.894], "mean_distance_from_Cl_to_its_1_nearest_Ge_Å": [2.273, 2.287, 2.32, 2.362, 2.409]}, "charge_-1": {"change_in_formation_energy_meV": [439, 297, 0, -283, -557], "mean_distance_from_Ge_to_its_2_nearest_O_Å": [1.978, 1.958, 1.975, 1.993, 2.011], "mean_distance_from_Cl_to_its_2_nearest_Zr_Å": [2.483, 2.457, 2.472, 2.484, 2.494]}, "(+1/-1)_above_the_valence_band_eV": [4.277, 4.115, 3.914, 3.758, 3.632]}, "uniaxial_stress_along_[1 0 0]": {"strain_%": [-1.0, 0.0, 1.0], "stress_GPa": [-2.3, 0.0, 2.43], "volume_change_per_unit_strain": 0.47, "band_gap_eV": [5.296, 5.296, 5.285], "charge_+1": {"change_in_formation_energy_meV": [-11, 0, 9], "the_same_at_the_conduction_band_meV": [-11, 0, -2], "mean_distance_from_Ge_to_its_5_nearest_O_Å": [1.885, 1.885, 1.887], "mean_distance_from_Cl_to_its_1_nearest_Ge_Å": [2.32, 2.32, 2.323]}, "charge_-1": {"change_in_formation_energy_meV": [55, 0, -71], "mean_distance_from_Ge_to_its_2_nearest_O_Å": [1.964, 1.975, 1.988], "mean_distance_from_Cl_to_its_2_nearest_Zr_Å": [2.484, 2.472, 2.464]}, "(+1/-1)_above_the_valence_band_eV": [3.947, 3.914, 3.874]}}, "run_times": ["HSE06 relaxation and search for lower states of the perfect supercell, in the DFT code (144 atoms): 37 s on one H200.", "HSE06 relaxation and search for lower states, in the DFT code, 3 runs (144 atoms): 35 to 36 s each on one H100.", "HSE06 relaxations and searches for lower states under strain of the perfect supercell, in the DFT code, 2 runs (144 atoms): 54 to 107 s each on one H100.", "HSE06 relaxations and searches for lower states under strain of the perfect supercell, in the DFT code (144 atoms): 51 s on one H200.", "HSE06 relaxations and searches for lower states under strain, in the DFT code, 2 runs (144 atoms): 219 to 343 s each on one H100.", "DD-r²SCAN relaxation and search for lower states of the perfect supercell, in the DFT code (144 atoms): 49 s on one H200.", "DD-r²SCAN relaxation and search for lower states, in the DFT code, 2 runs (144 atoms): 46 to 49 s each on one H100.", "r²SCAN relaxation and search for lower states of the perfect supercell, in the DFT code (144 atoms): 147 s on 8 vCPUs (AMD EPYC).", "r²SCAN relaxation and search for lower states, in the DFT code, 2 runs (144 atoms): 276 to 381 s each on 8 vCPUs (AMD EPYC 9755)."]}